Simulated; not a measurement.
{"property": "segregation of a dopant, solute or vacancy to a planar fault", "host": "Al", "host_structure": "fcc", "fault": "top of the slip by 1/6[1 1 -2] on (1 1 1)", "guest": "Mo on a site of Al", "series": ["Guests on sites of Al at the top of the slip by 1/6[1 1 -2] on (1 1 1) in fcc Al"], "definition": "A segregation energy is that of the cell with the guest at a site, less that with it at the reference, 10.4 Å from the fault's middle. A negative one means that the fault binds the guest. The crystal has slipped by 0.62 of the vector, where its energy is highest, so a negative one lowers the barrier to slip.", "method": "r²SCAN, with plane waves and PAW, in a fixed periodic cell of 120 sites, in which the faults lie 23 Å apart and the guest 9.8 Å from its images. The learned potential PET-MAD, which knows no charge, relaxed 15 starts, with the guest or its neighbours pushed off each site. r²SCAN relaxed every atom, from each ideal site, keeping each start's symmetry, with each atomic plane's centre held sideways. The plane waves faded out smoothly about a cutoff of 450 eV, with Gaussian smearing of 0.2 eV, and energies are taken to zero width. It was relaxed on 4×4×2 k-points, and its energy is on 10×10×3. The DFT code's search for lower electronic states ran on each final structure, on the coarser mesh, and included magnetic ones. PBEsol and RPBE repeated the main sites as single points on r²SCAN's structures, at 300 and 300 eV. The structures were scaled by 1.005 for PBEsol and 1.018 for RPBE, which brings the pure host to that functional's own volume. There is no spin–orbit coupling, and no vibration or temperature. Neighbours are listed out to 3.45 Å, or to 1.22 times the nearest one's distance if that is more.", "known_errors": "These segregation energies haven't been checked against measurements. Wider or longer cells, or denser k-meshes, moved the energies of ten substitutional solutes in nonmagnetic elemental metals by 0.005 eV (5%) on average, and at most by 0.02. Larger cells weren't tried in compounds. A search with three times the starts and no symmetry changed one of 13 cases drawn at random, none of them an interstitial, by over 0.01 eV. That was Ni in TiN, by 0.06, which can leave its site in several directions. A metal's expansion is an estimate, corrected by the finer mesh's stress and a guessed stiffness, and can differ by 0.05 Å from its relaxed structure's.", "doubts": ["Some of these results are doubtful; see the notes after them."], "segregation_energy_on_the_site_nearest_the_fault's_middle_eV": {"r2SCAN": 0.102, "PBEsol": 0.183, "RPBE": 0.186}, "agreement": "The methods agree on the sign. They span 0.084, or 54% of their mean size.", "lowest_site_near_the_fault": {"height_ang": -5.82, "segregation_energy_eV": {"r2SCAN": -0.024, "PBEsol": -0.018, "RPBE": -0.016}}, "sites": [{"height_ang": -1.19, "segregation_energy_eV": {"r2SCAN": 0.102, "PBEsol": 0.183, "RPBE": 0.186}, "r2SCAN": {"without_the_guest": {"neighbours_ang": "2 Al at 2.783, 6 Al at 2.825, 3 Al at 2.832, 1 Al at 3.283"}, "neighbours_ang": "2 Al at 2.716, 2 Al at 2.766, 5 Al at 2.794, 2 Al at 2.796, 1 Al at 3.147", "move_off_the_site_ang": 0.06, "segregation_on_the_coarser_mesh_eV": 0.144}}, {"height_ang": -3.51, "segregation_energy_eV": {"r2SCAN": 0.039, "PBEsol": 0.075, "RPBE": 0.08}, "r2SCAN": {"without_the_guest": {"neighbours_ang": "9 Al at 2.824, 3 Al at 2.832"}, "neighbours_ang": "1 Al at 2.756, 2 Al at 2.766, 6 Al at 2.776, 3 Al at 2.791", "move_off_the_site_ang": 0.03, "segregation_on_the_coarser_mesh_eV": 0.065}}, {"height_ang": -5.82, "segregation_energy_eV": {"r2SCAN": -0.024, "PBEsol": -0.018, "RPBE": -0.016}, "r2SCAN": {"without_the_guest": {"neighbours_ang": "12 Al at 2.825"}, "neighbours_ang": "3 Al at 2.758, 9 Al at 2.775", "move_off_the_site_ang": 0.02, "segregation_on_the_coarser_mesh_eV": -0.033}}, {"height_ang": -8.12, "segregation_energy_eV": {"r2SCAN": -0.03}, "r2SCAN": {"without_the_guest": {"neighbours_ang": "12 Al at 2.826"}, "neighbours_ang": "5 Al at 2.768, 3 Al at 2.774, 4 Al at 2.777", "move_off_the_site_ang": 0.0, "segregation_on_the_coarser_mesh_eV": -0.028}}, {"height_ang": -10.43, "role": "the reference", "stands_at_eV": 0.0, "r2SCAN": {"without_the_guest": {"neighbours_ang": "12 Al at 2.826"}, "neighbours_ang": "5 Al at 2.768, 3 Al at 2.774, 4 Al at 2.778", "move_off_the_site_ang": 0.0}}], "change_in_the_fault's_energy_for_each_percent_of_those_sites_mJ_per_m2": {"about": "It's an estimate for dilute guests spread at random, with no segregation. One part sums the energies on the 6 atomic planes of Al nearest the fault, and is uncertain by about 4.2, from the reference alone. The other is from the fault's own stress, as each per cent changes the lattice by −0.057%, taken as alike along all axes.", "r2SCAN": 5.4, "its_parts": {"from_the_sites": 5.4, "from_the_lattice": 0.0}}, "relaxation_volume_at_the_reference_from_the_cell's_pressure_r2SCAN_ang3": -2.7, "clean_fault_r2SCAN": {"energy_mJ_per_m2": 218, "expansion_along_the_normal_ang": 0.09, "volume_for_each_site_ang3": 16.02}, "perfect_crystal_r2SCAN": {"space_group": "Fm-3m (225)", "unstrained_cell_to_which_the_indices_refer": {"a_ang": 3.995, "b_ang": 3.995, "c_ang": 3.995, "alpha": 90.0, "beta": 90.0, "gamma": 90.0}, "bulk_modulus_at_fixed_shape_and_sites_GPa": 92}, "structures_r2SCAN": {"about": "The atoms are those nearest the guest, in Å from it, with z along the fault's normal.", "cell_ang": [[8.475, -4.893, 0.0], [0.0, 9.786, 0.0], [-0.537, 1.321, 23.177]], "at_a_height_of_-1.19_ang": ["Mo 0.000 0.000 0.000", "Al -0.517 1.348 2.299", "Al 0.909 -1.122 2.300", "Al -2.764 0.045 -0.063", "Al -1.343 -2.417 -0.062", "Al -1.368 -0.790 -2.301", "Al 1.415 2.410 -0.035", "Al 2.794 0.020 -0.035", "Al 1.407 -2.414 -0.059", "Al -1.387 2.425 -0.061", "Al 1.400 -0.782 -2.291", "Al 0.024 1.604 -2.291", "Al -1.877 -1.085 2.281", "Al 2.311 1.333 2.340", "Al 0.025 -3.311 -2.380", "Al -2.855 1.677 -2.380", "Al 2.896 1.672 -2.360", "Al -0.539 -3.596 2.348", "Al -3.387 1.331 2.346", "Al 3.724 -1.110 2.339", "Al 0.903 3.782 2.340", "Al -0.518 -0.299 4.625", "Al 2.290 -3.563 2.313", "Al -1.940 3.766 2.311", "Al -2.770 -3.232 -2.355", "Al -4.215 -2.433 -0.049", "Al 0.029 -4.879 -0.051", "Al -4.211 2.466 -0.052", "Al -1.391 4.052 -2.356", "Al 2.814 -3.232 -2.354"], "at_the_reference": ["Mo 0.000 0.000 0.000", "Al -1.383 0.803 2.257", "Al 0.003 -1.600 2.258", "Al 1.388 0.801 2.257", "Al 1.388 -0.798 -2.261", "Al -1.384 -0.798 -2.263", "Al 0.002 1.603 -2.262", "Al -1.386 -2.404 -0.001", "Al -2.775 0.003 -0.001", "Al 1.392 -2.403 -0.001", "Al -1.385 2.408 -0.001", "Al 1.391 2.406 -0.001", "Al 2.779 0.002 -0.001", "Al -2.871 -1.657 2.312", "Al 2.875 -1.658 2.313", "Al 0.003 -3.316 -2.318", "Al -2.870 1.661 -2.318", "Al 0.002 3.320 2.314", "Al 2.875 1.661 -2.316", "Al -2.786 -3.244 -2.301", "Al 1.417 -4.035 2.300", "Al -4.202 0.795 2.299", "Al -2.787 3.246 2.299", "Al 2.791 3.248 2.298", "Al -1.412 4.039 -2.303", "Al -1.414 -0.816 4.576", "Al 2.792 -3.242 -2.303", "Al 0.003 -1.631 -4.578", "Al -1.412 0.821 -4.577", "Al 0.002 1.635 4.578"]}, "notes_on_the_results": {"doubts": ["The two farthest sites differ by 0.030 eV, or 29% of the largest energy near the fault, so the reference is that uncertain."]}, "run_times": ["r²SCAN relaxation of the perfect crystal, in the DFT code (1 atoms): 9 s on 8 vCPUs (AMD EPYC).", "r²SCAN single points of the perfect crystal, in the DFT code (10 atoms): 59 s on 8 vCPUs (AMD EPYC).", "r²SCAN relaxations and single points along a slip, in the DFT code, 2 runs (10 atoms): 62 to 598 s each on 16 vCPUs (AMD EPYC).", "a search of a guest's sites and forms on the learned potential PET-MAD (120 atoms): 43 s on 16 vCPUs (AMD EPYC).", "r²SCAN runs of the wide cell without a guest, in the DFT code, 2 runs (120 atoms): 190 to 200 s each on 16 vCPUs (AMD EPYC).", "r²SCAN relaxation and single point of a guest at one site, in the DFT code, 5 runs (120 atoms): 442 to 600 s each on 32 vCPUs (AMD EPYC).", "PBEsol search for the perfect crystal's volume, in the DFT code (1 atoms): 4 s on 8 vCPUs (AMD EPYC).", "PBEsol single points on r²SCAN's structures, in the DFT code, 4 runs (120 atoms): 251 to 356 s each on 16 vCPUs (AMD EPYC).", "RPBE search for the perfect crystal's volume, in the DFT code (1 atoms): 5 s on 8 vCPUs (AMD EPYC).", "RPBE single points on r²SCAN's structures, in the DFT code, 4 runs (120 atoms): 291 to 380 s each on 16 vCPUs (AMD EPYC)."]}